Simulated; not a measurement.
{"material": "Im-3m Nb(111) on P6₃/mmc InSe(0001)", "family": "metals on semiconductors and insulators", "design": {"substrate": "InSe", "film": "Nb", "fit": 1}, "method": "One abrupt interface between two stoichiometric slabs in vacuum, at 0 K, with the film strained to the substrate. Indices are on the axes of each space group's standard setting. Each crystal was relaxed beforehand in r²SCAN+rVV10 in VASP. The learned potential PET-MAD ranked its faces and endings, and with D3 chose the arrangement, and but for magnetic metals and some other magnets set the film's thinning and inner displacements and each slab's far face, which DFT holds as they are. r²SCAN+rVV10 in our DFT code (PAW, 480 eV, dipole correction) relaxed up to 6 Å on each side of the interface, and the same atoms of each slab alone, for up to three pairs of endings. The values are those of the pair with the highest work of separation less the cost of its two cuts, which is the potential's less what the bare slabs gain in DFT. Band edges are those of the unstrained bulk crystals in HSE06, plus any spin–orbit shift from r²SCAN in VASP, lined up by the atoms' potentials in each slab's middle, and followed to the interface along any field there.", "check_against_measurements": {"summary": "The barriers were compared with published measurements on 249 pairs, whatever face was measured and with a pair's two barriers related by its measured gap, and were 0.45 eV off for electrons and 0.53 for holes (root mean square), with the largest misses on wide gaps. Their differences between two substrates under one metal beat predicting none, though for electrons only narrowly without the gaps of over 5 eV, but those between two metals on one substrate didn't: they were 0.44 eV off against 0.38, though 70% of those measured at 0.2 eV or more had the right sign. The works were compared with those of 62 pairs, mostly from liquid drops on ceramics or glass and then raised by 28% (the median by which the solid metals' calculated surface energies exceed their liquids' measured surface tensions), and were 0.76 J/m² too high on average, most of all on nitrides, SiC and diamond, and their differences were worse than predicting none (1.04 against 0.54 J/m²). The dipole is unchecked. Where two metals' barriers were calculated to differ by 0.65 eV or more, the measured difference was typically a third of that, so a ranking of metals is the calculation's, and may not hold in real contacts. The 25 electron barriers that were calculated at 0.6 eV or less, with 1.5 eV or more for holes, were 0.5 eV too low on average. About a fifth of the library was added after this comparison: most of its magnets, ordered alloys and semimetals, every crystal of over 24 atoms, and those with Pr, Nd or a noble gas. Eleven electron barriers with those metals, seven of them Cr's, were then 0.77 eV off, or 0.43 without Cr on BN, which was 2.2 eV too low. Three more were stopped unfinished.", "properties": {"electron barrier": {"bar": "missed, with an error in a change of substrate of 0.63 eV, against a bar of 0.40 and 1.31 for predicting no change", "least_change_taken_as_resolved": "0.65 eV"}, "hole barrier": {"bar": "missed, with an error in a change of substrate of 0.80 eV, against a bar of 0.40 and 1.71 for predicting no change", "least_change_taken_as_resolved": "0.8 eV"}}, "failed": {"a barrier's change between two metals on one substrate": "an error of 0.44 eV, against a bar of 0.40 and 0.38 for predicting no change", "work of separation": "an error in a change of 1.04 J/m², against a bar of 0.45 and 0.54 for predicting no change"}}, "known_limit": "Against measurements of liquid metals on crystals with a gap, this method's works of separation did worse than predicting no change. They are those of ideal, clean faces, and can be many times the measured ones, above all on diamond, SiC and nitrides.", "warnings": ["Nothing tests how far the two crystals would react in time, or whether this interface could be grown. Other faces, endings or oxygen contents can give very different values."], "caution": "Some of these results are doubtful; see the notes after them.", "substrate": {"formula": "InSe", "space_group": "P6_3/mmc", "lattice_lengths_A": [4.026, 4.026, 16.911], "face": "(0001)", "cells_in_the_ending": 1, "outer_planes_before_relaxing": "Se, In at 1.3 Å", "on_the_relaxed_bare_face": "each element's outermost atom lies at a depth of 0.0 Å for Se and 1.3 Å for In", "hse06_gap_eV": 1.12, "r2scan_rvv10_gap_without_spin_orbit_coupling_eV": 0.81, "spin_orbit_coupling_included": true, "bare_ionisation_energy_eV": 5.69, "bare_electron_affinity_eV": 4.57}, "film": {"formula": "Nb", "space_group": "Im-3m", "lattice_lengths_A": [3.294, 3.294, 3.294], "face": "(111)", "cells_in_the_ending": 1, "outer_planes_before_relaxing": "Nb, Nb at 1.0 Å, Nb at 1.9 Å, Nb at 2.9 Å", "note": "The lattice lengths are the unstrained crystal's, and the bare levels the strained film's.", "bare_work_function_eV": 3.93}, "fit": "3 cells of Nb(111) on 4 of InSe(0001), with [11-2] along [11-20], in 56.1 Å² and 87 atoms; the film is strained by −0.2% and −0.2% in the plane and +0.7% along its normal", "values": {"electron_barrier_eV": 0.65, "hole_barrier_eV": 0.47, "work_of_separation_J_per_m2": 2.39, "shortest_distance_across_A": 2.54, "interface_dipole_eV": -1.29}, "standard_errors": {}, "definitions": {"electron_barrier_eV": "The substrate's conduction edge less the Fermi level.", "hole_barrier_eV": "The Fermi level less the substrate's valence edge.", "work_of_separation_J_per_m2": "The energy to part the interface into two relaxed slabs, with the film still strained.", "shortest_distance_across_A": "The shortest distance between an atom of the substrate and one of the film.", "interface_dipole_eV": "How far joining raises the film's levels against the substrate's, from where a common vacuum level puts them."}, "search": ["the learned potential PET-MAD, with D3's dispersion, relaxed 32 placings, and has a work of separation of 2.61 J/m² for this one", "InSe ends, before relaxing and in one cell of its face, in Se, In at 1.3 Å"], "other_endings": [], "bonding": "shortest distance across 2.54 Å (Nb–Se, the film's atom first); contacts within 1.17 times their covalent radii and 0.7 Å of both atoms' shortest: Nb–Se 35.6 per nm² at 2.54–3.12 Å, Nb–In 10.7 per nm² at 2.81–3.09 Å", "structure": {"cell_A": [[8.051, 0.0, 0.0], [-4.026, 6.973, 0.0], [0.0, 0.0, 48.0]], "symbols": "Se In In Se Se In In Se Se In In Se Se In In Se Se In In Se Se In In Se Se In In Se Se In In Se Se In In Se Se In In Se Se In In Se Se In In Se Nb Nb Nb Nb Nb Nb Nb Nb Nb Nb Nb Nb Nb Nb Nb Nb Nb Nb Nb Nb Nb Nb Nb Nb Nb Nb Nb Nb Nb Nb Nb Nb Nb Nb Nb Nb Nb Nb Nb", "substrate_atoms": 48, "positions_from_the_learned_potential_A": [[0.01, 2.33, 6.68], [2.02, 1.17, 7.95], [2.01, 1.16, 10.75], [0.0, 2.32, 12.01], [2.01, 1.16, 15.14], [0.0, 2.32, 16.41], [0.0, 2.32, 19.2], [2.01, 1.16, 20.47], [0.0, 2.32, 23.6], [1.98, 1.17, 24.96], [3.88, 1.3, 27.25], [1.89, 2.23, 29.67], [-2.01, 5.82, 6.68], [0.01, 4.66, 7.95], [0.0, 4.65, 10.75], [-2.01, 5.81, 12.01], [0.0, 4.65, 15.14], [-2.01, 5.81, 16.41], [-2.01, 5.81, 19.2], [0.0, 4.65, 20.47], [-2.01, 5.81, 23.6], [-0.02, 4.65, 24.74], [0.87, 4.46, 27.33], [-1.31, 6.06, 28.67], [4.03, 2.33, 6.68], [6.04, 1.17, 7.95], [6.04, 1.16, 10.75], [4.03, 2.32, 12.01], [6.04, 1.16, 15.14], [4.03, 2.32, 16.41], [4.03, 2.32, 19.2], [6.04, 1.16, 20.47], [4.03, 2.32, 23.6], [6.02, 1.11, 24.95], [-0.13, 0.61, 27.22], [-1.26, 2.84, 28.64], [2.02, 5.82, 6.68], [4.03, 4.66, 7.95], [4.03, 4.65, 10.75], [2.01, 5.81, 12.01], [4.03, 4.65, 15.14], [2.01, 5.81, 16.41], [2.01, 5.81, 19.2], [4.03, 4.65, 20.47], [2.01, 5.81, 23.6], [4.02, 4.63, 24.95], [4.14, 4.46, 27.99], [1.87, 6.72, 29.66], [0.5, 4.48, 41.32], [-2.18, 4.47, 40.62], [-0.84, 2.15, 39.81], [0.5, 4.48, 38.74], [-2.18, 4.47, 37.82], [-0.84, 2.15, 36.86], [0.51, 4.47, 35.91], [-2.19, 4.48, 34.93], [-0.84, 2.16, 33.99], [0.49, 4.48, 33.0], [-2.19, 4.47, 31.97], [-0.82, 2.11, 31.09], [0.42, 4.47, 30.12], [-3.53, 6.8, 41.32], [1.85, 6.8, 40.62], [3.19, 4.48, 39.81], [-3.52, 6.8, 38.74], [1.84, 6.8, 37.82], [3.19, 4.47, 36.86], [-3.52, 6.8, 35.91], [1.85, 6.79, 35.01], [3.2, 4.48, 33.95], [-3.51, 6.77, 32.98], [1.85, 6.8, 32.21], [3.18, 4.48, 30.95], [-3.51, 6.77, 30.08], [4.53, 2.15, 41.32], [1.85, 2.15, 40.62], [-0.84, 6.8, 39.81], [4.53, 2.15, 38.74], [1.84, 2.15, 37.82], [-0.84, 6.8, 36.86], [4.53, 2.15, 35.91], [1.85, 2.16, 35.02], [-0.84, 6.8, 33.99], [4.54, 2.18, 32.99], [1.85, 2.16, 32.22], [-0.81, 6.86, 31.08], [4.56, 2.19, 30.06]], "relaxed_positions_A": [[0.01, 2.33, 6.68], [2.02, 1.17, 7.95], [2.01, 1.16, 10.75], [0.0, 2.32, 12.01], [2.01, 1.16, 15.14], [0.0, 2.32, 16.41], [0.0, 2.32, 19.2], [2.01, 1.16, 20.47], [0.0, 2.32, 23.6], [1.99, 1.18, 24.96], [3.84, 1.33, 27.27], [1.89, 2.23, 29.62], [-2.01, 5.82, 6.68], [0.01, 4.66, 7.95], [0.0, 4.65, 10.75], [-2.01, 5.81, 12.01], [0.0, 4.65, 15.14], [-2.01, 5.81, 16.41], [-2.01, 5.81, 19.2], [0.0, 4.65, 20.47], [-2.01, 5.81, 23.6], [-0.02, 4.65, 24.72], [0.84, 4.45, 27.31], [-1.3, 6.07, 28.65], [4.03, 2.33, 6.68], [6.04, 1.17, 7.95], [6.04, 1.16, 10.75], [4.03, 2.32, 12.01], [6.04, 1.16, 15.14], [4.03, 2.32, 16.41], [4.03, 2.32, 19.2], [6.04, 1.16, 20.47], [4.03, 2.32, 23.6], [6.01, 1.12, 24.95], [-0.2, 0.63, 27.25], [-1.31, 2.86, 28.61], [2.02, 5.82, 6.68], [4.03, 4.66, 7.95], [4.03, 4.65, 10.75], [2.01, 5.81, 12.01], [4.03, 4.65, 15.14], [2.01, 5.81, 16.41], [2.01, 5.81, 19.2], [4.03, 4.65, 20.47], [2.01, 5.81, 23.6], [4.02, 4.63, 24.97], [4.17, 4.48, 28.03], [1.87, 6.7, 29.62], [0.54, 4.52, 41.28], [-2.14, 4.51, 40.58], [-0.79, 2.19, 39.77], [0.55, 4.51, 38.7], [-2.14, 4.51, 37.78], [-0.79, 2.19, 36.82], [0.55, 4.51, 35.87], [-2.17, 4.49, 34.93], [-0.83, 2.18, 33.97], [0.52, 4.48, 32.99], [-2.2, 4.46, 31.98], [-0.8, 2.12, 31.09], [0.42, 4.46, 30.09], [-3.48, 6.84, 41.28], [1.89, 6.84, 40.58], [3.23, 4.51, 39.77], [-3.48, 6.84, 38.7], [1.89, 6.84, 37.78], [3.23, 4.51, 36.82], [-3.48, 6.84, 35.87], [1.87, 6.82, 34.98], [3.22, 4.49, 33.95], [-3.5, 6.8, 32.98], [1.86, 6.81, 32.16], [3.19, 4.48, 30.96], [-3.48, 6.74, 30.08], [4.57, 2.19, 41.28], [1.89, 2.19, 40.58], [-0.79, 6.84, 39.77], [4.57, 2.19, 38.7], [1.89, 2.19, 37.78], [-0.79, 6.84, 36.82], [4.58, 2.19, 35.87], [1.87, 2.17, 34.99], [-0.82, 6.81, 33.95], [4.54, 2.18, 32.97], [1.84, 2.16, 32.17], [-0.8, 6.85, 31.1], [4.58, 2.22, 30.06]], "largest_force_eV_per_A": 0.039}, "notes_on_the_results": {"warnings": ["The joined cell has rearranged, moving an atom of Se in InSe by 2.8 Å, and another search could end elsewhere."]}, "run_times": ["structure search with the learned potential PET-MAD and D3 (87 atoms): 137 s on 16 vCPUs (AMD EPYC).", "r²SCAN+rVV10 potentials and edges of a bulk crystal in our DFT code (8 atoms): 8 s on 16 vCPUs (Intel Xeon).", "HSE06 band edges of a bulk crystal in our DFT code (8 atoms): 14 s on 16 vCPUs (Intel Xeon).", "r²SCAN+rVV10 relaxation of a slab in our DFT code, 3 runs (39 to 87 atoms): 50 to 240 s each on 16 vCPUs (AMD EPYC, Intel Xeon).", "r²SCAN+rVV10 single point of a slab in our DFT code (87 atoms): 213 s on 60 vCPUs (Intel Xeon).", "r²SCAN+rVV10 single point of a slab in our DFT code, 2 runs (39 to 48 atoms): 93 to 173 s each on 16 vCPUs (Intel Xeon)."]}